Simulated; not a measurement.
{"material": "Pmc2₁ AlInN₂(010) [wurtzite (10-10)] on Cmcm MgTi₂O₅(110)", "family": "junctions of semiconductors and insulators", "design": {"substrate": "MgTi2O5", "film": "AlInN2", "fit": 1}, "method": "One abrupt interface between two stoichiometric slabs in vacuum, at 0 K, with the film strained to the substrate. Indices are on the axes of each space group's standard setting. Each crystal was relaxed beforehand in r²SCAN+rVV10 in VASP. The learned potential PET-MAD ranked its faces and endings, and with D3 chose the arrangement, and but for magnetic metals and some other magnets set the film's thinning and inner displacements and each slab's far face, which DFT holds as they are. r²SCAN+rVV10 in our DFT code (PAW, 480 eV, dipole correction) relaxed up to 6 Å on each side of the interface, and the same atoms of each slab alone, for up to three pairs of endings. The values are those of the pair with the highest work of separation less the cost of its two cuts, which is the potential's less what the bare slabs gain in DFT. Band edges are those of the unstrained bulk crystals in HSE06, plus any spin–orbit shift from r²SCAN in VASP, lined up by the atoms' potentials in each slab's middle, and followed to the interface along any field there.", "check_against_measurements": {"summary": "The valence offsets were compared with published measurements on 103 pairs, whatever face was measured, and the conduction offsets on 40, many of them derived from measured gaps. They were 0.91 and 0.93 eV off (root mean square). Half of the valence offsets were within 0.38 eV, but 19 missed by over 1 eV, and the worst by 3.9 eV. Sorted afterwards, those with a face that is said to be made neutral by a partly filled plane, or with a warning of a field, did no better than predicting no change, and those with a gap of over 6 eV were about 1.2 eV off. The work and the dipole are unchecked. About a fifth of the library was added after this comparison: most of its magnets, ordered alloys and semimetals, every crystal of over 24 atoms, and those with Pr, Nd or a noble gas.", "properties": {"valence offset": {"bar": "missed, with a mean error in a change of 0.92 eV, against a bar of 0.35 and 1.76 for predicting no change", "least_change_taken_as_resolved": "0.95 eV"}, "conduction offset": {"bar": "missed, with a mean error in a change of 0.70 eV, against a bar of 0.35 and 1.42 for predicting no change", "least_change_taken_as_resolved": "0.95 eV"}}}, "known_limit": "Our DFT code often warns that a k-mesh, which is shifted off Γ, lacks the crystal's symmetry. For 107 bulk crystals with that warning, the HSE06 gaps were within 0.1 eV of VASP's. Its effect on the slabs is untested.", "warnings": ["Under this face, AlInN₂'s ordered cell has planes with unlike shares of In and Al, where a random alloy's are alike. So its bare levels and the values belong to this ordering and ending, and needn't be the alloy's.", "AlInN₂ is a small ordered cell, which stands for a crystal whose mixed atoms are usually disordered. Its gap and band edges may differ from a random one's by a few tenths of an eV.", "Nothing tests how far the two crystals would react in time, or whether this interface could be grown. Other faces, endings or oxygen contents can give very different values."], "substrate": {"formula": "MgTi2O5", "space_group": "Cmcm", "lattice_lengths_A": [3.732, 9.705, 9.969], "face": "(110)", "cells_in_the_ending": 1, "outer_planes_before_relaxing": "O₂, MgTi₂O at 0.5 Å, O₂ at 0.9 Å, O₂ at 1.3 Å", "on_the_relaxed_bare_face": "each element's outermost atom lies at a depth of 0.0 Å for O, 0.4 Å for Mg and 0.7 Å for Ti", "hse06_gap_eV": 4.45, "r2scan_rvv10_gap_without_spin_orbit_coupling_eV": 3.23, "spin_orbit_coupling_included": false, "bare_ionisation_energy_eV": 7.72, "bare_electron_affinity_eV": 3.27}, "film": {"formula": "AlInN2", "space_group": "Pmc2_1", "lattice_lengths_A": [3.288, 5.762, 5.368], "face": "(010)", "cells_in_the_ending": 1, "outer_planes_before_relaxing": "InN, AlN at 1.0 Å, AlN at 2.7 Å", "on_the_relaxed_bare_face": "each element's outermost atom lies at a depth of 0.0 Å for N, 0.1 Å for In and 0.8 Å for Al", "note": "The lattice lengths are the unstrained crystal's, and the bare levels the strained film's.", "hse06_gap_eV": 2.51, "r2scan_rvv10_gap_without_spin_orbit_coupling_eV": 1.75, "spin_orbit_coupling_included": true, "bare_ionisation_energy_eV": 5.88, "bare_electron_affinity_eV": 3.37}, "fit": "3 cells of AlInN₂(010) on 1 of MgTi₂O₅(110), with [001] along [1-10], in 51.8 Å² and 192 atoms; the film is strained by +1.1% and −3.1% in the plane and +0.9% along its normal", "values": {"valence_offset_eV": 1.55, "conduction_offset_eV": -0.38, "work_of_separation_J_per_m2": 2.19, "shortest_distance_across_A": 2.03, "interface_dipole_eV": -0.29, "alignment": "straddling (type I), with the lower conduction edge in AlInN₂ and the higher valence edge in AlInN₂"}, "standard_errors": {}, "definitions": {"valence_offset_eV": "The film's valence edge less the substrate's.", "conduction_offset_eV": "The film's conduction edge less the substrate's.", "work_of_separation_J_per_m2": "The energy to part the interface into two relaxed slabs, with the film still strained.", "shortest_distance_across_A": "The shortest distance between an atom of the substrate and one of the film.", "interface_dipole_eV": "How far joining raises the film's levels against the substrate's, from where a common vacuum level puts them."}, "search": ["the learned potential PET-MAD, with D3's dispersion, relaxed 32 placings, and has a work of separation of 2.15 J/m² for this one", "MgTi₂O₅ ends, before relaxing and in one cell of its face, in O₂, MgTi₂O at 0.5 Å, O₂ at 0.9 Å, O₂ at 1.3 Å", "AlInN₂ ends, before relaxing and in one cell of its face, in InN, AlN at 1.0 Å, AlN at 2.7 Å", "AlInN₂'s indices are on its ordered cell's axes, and its (010) is the (10-10) face of its parent wurtzite"], "other_endings": [], "bonding": "shortest distance across 2.03 Å (N–Ti, the film's atom first); contacts within 1.17 times their covalent radii and 0.7 Å of both atoms' shortest: N–Ti 3.9 per nm² at 2.03 Å, N–Mg 1.9 per nm² at 2.13 Å, In–O 3.9 per nm² at 2.24 Å", "structure": {"cell_A": [[5.199, 0.0, 0.0], [0.0, 9.969, 0.0], [0.0, 0.0, 56.0]], "symbols": "O O O Mg Ti Ti O O O O Ti Ti Mg O O O O O O Mg Ti Ti O O O O Ti Ti Mg O O O O O O Mg Ti Ti O O O O Ti Ti Mg O O O O O O Mg Ti Ti O O O O Ti Ti Mg O O O O O O Mg Ti Ti O O O O Ti Ti Mg O O O O O O Mg Ti Ti O O O O Ti Ti Mg O O O In N Al N N Al N In In N Al N N Al N In In N Al N N Al N In In N Al N N Al N In In N Al N N Al N In In N Al N N Al N In In N Al N N Al N In In N Al N N Al N In In N Al N N Al N In In N Al N N Al N In In N Al N N Al N In In N Al N N Al N In", "substrate_atoms": 96, "positions_from_the_learned_potential_A": [[4.05, 9.41, 6.94], [4.04, 5.54, 6.94], [4.89, 2.49, 7.16], [4.97, 7.48, 7.34], [0.21, 4.3, 7.62], [0.21, 0.69, 7.62], [1.19, 8.85, 7.6], [1.19, 6.1, 7.6], [1.95, 1.11, 8.14], [1.95, 3.88, 8.14], [2.77, 5.63, 8.33], [2.77, 9.32, 8.33], [3.24, 2.49, 8.68], [3.5, 7.48, 8.72], [4.42, 0.7, 9.13], [4.42, 4.29, 9.13], [2.53, 9.38, 10.36], [2.53, 5.58, 10.35], [3.37, 2.49, 10.72], [3.56, 7.48, 10.75], [4.14, 4.32, 11.06], [4.14, 0.66, 11.06], [4.94, 8.84, 11.3], [4.94, 6.11, 11.29], [0.56, 1.13, 11.69], [0.56, 3.86, 11.69], [1.36, 5.65, 11.93], [1.36, 9.3, 11.93], [1.94, 2.49, 12.15], [2.13, 7.48, 12.22], [3.0, 0.62, 12.55], [3.0, 4.36, 12.55], [1.18, 9.35, 13.85], [1.18, 5.61, 13.85], [2.04, 2.49, 14.19], [2.24, 7.48, 14.26], [2.81, 4.32, 14.48], [2.81, 0.67, 14.48], [3.59, 8.84, 14.78], [3.59, 6.12, 14.78], [4.44, 1.13, 15.11], [4.44, 3.85, 15.11], [0.03, 5.65, 15.41], [0.03, 9.3, 15.41], [0.6, 2.49, 15.63], [0.79, 7.48, 15.7], [1.66, 0.62, 16.04], [1.66, 4.36, 16.04], [5.04, 9.35, 17.34], [5.04, 5.61, 17.34], [0.7, 2.49, 17.67], [0.9, 7.48, 17.74], [1.47, 4.32, 17.96], [1.47, 0.67, 17.96], [2.25, 8.84, 18.26], [2.25, 6.12, 18.26], [3.1, 1.13, 18.59], [3.1, 3.85, 18.59], [3.89, 5.65, 18.89], [3.89, 9.3, 18.89], [4.46, 2.49, 19.11], [4.65, 7.48, 19.19], [0.32, 0.62, 19.52], [0.32, 4.36, 19.52], [3.7, 9.35, 20.82], [3.7, 5.61, 20.82], [4.56, 2.49, 21.15], [4.76, 7.48, 21.23], [0.14, 4.32, 21.44], [0.14, 0.66, 21.44], [0.91, 8.84, 21.77], [0.91, 6.11, 21.77], [1.76, 1.12, 22.07], [1.76, 3.86, 22.07], [2.54, 5.66, 22.39], [2.54, 9.3, 22.39], [3.1, 2.49, 22.58], [3.35, 7.48, 22.67], [4.18, 0.61, 22.99], [4.18, 4.37, 22.99], [2.38, 9.34, 24.3], [2.38, 5.61, 24.3], [3.21, 2.49, 24.65], [3.43, 7.48, 24.68], [3.97, 4.32, 24.89], [3.97, 0.66, 24.89], [4.68, 8.81, 25.52], [4.69, 6.14, 25.5], [0.44, 1.07, 25.48], [0.44, 3.91, 25.48], [1.23, 5.69, 25.98], [1.23, 9.27, 25.98], [1.68, 2.49, 26.09], [1.97, 7.48, 26.08], [2.88, 0.6, 26.48], [2.88, 4.39, 26.48], [1.59, 5.81, 48.95], [3.63, 5.81, 49.06], [4.06, 7.47, 48.26], [0.72, 7.47, 48.03], [3.33, 7.47, 46.48], [1.48, 7.47, 46.29], [0.99, 5.81, 45.46], [4.03, 5.81, 45.38], [1.44, 5.81, 43.35], [3.6, 5.81, 43.26], [4.07, 7.47, 42.39], [0.73, 7.48, 42.25], [3.33, 7.48, 40.68], [1.47, 7.47, 40.53], [1.0, 5.81, 39.67], [4.04, 5.81, 39.57], [1.44, 5.81, 37.54], [3.6, 5.81, 37.45], [4.07, 7.47, 36.58], [0.73, 7.48, 36.43], [3.33, 7.48, 34.87], [1.47, 7.47, 34.72], [1.0, 5.81, 33.85], [4.04, 5.81, 33.76], [1.43, 5.84, 31.73], [3.6, 5.85, 31.65], [4.06, 7.47, 30.72], [0.73, 7.47, 30.55], [3.3, 7.47, 28.94], [1.42, 7.47, 28.79], [0.94, 5.75, 27.98], [3.96, 5.74, 27.91], [1.59, 9.13, 48.95], [3.63, 9.13, 49.06], [4.06, 0.82, 48.26], [0.72, 0.82, 48.03], [3.33, 0.82, 46.48], [1.48, 0.83, 46.29], [0.99, 9.13, 45.46], [4.03, 9.13, 45.38], [1.44, 9.13, 43.35], [3.6, 9.13, 43.26], [4.07, 0.82, 42.39], [0.73, 0.83, 42.25], [3.33, 0.83, 40.68], [1.47, 0.82, 40.53], [1.0, 9.13, 39.67], [4.04, 9.14, 39.57], [1.44, 9.13, 37.54], [3.6, 9.13, 37.45], [4.07, 0.82, 36.58], [0.73, 0.83, 36.43], [3.33, 0.83, 34.87], [1.47, 0.82, 34.72], [1.0, 9.13, 33.85], [4.04, 9.14, 33.76], [1.43, 9.1, 31.73], [3.6, 9.09, 31.65], [4.08, 0.8, 30.86], [0.72, 0.82, 30.67], [3.31, 0.8, 29.19], [1.46, 0.84, 28.94], [0.95, 9.2, 27.99], [3.96, 9.2, 27.9], [1.59, 2.49, 48.95], [3.63, 2.48, 49.06], [4.06, 4.15, 48.26], [0.72, 4.15, 48.03], [3.33, 4.15, 46.48], [1.48, 4.15, 46.29], [0.99, 2.49, 45.46], [4.03, 2.49, 45.38], [1.44, 2.49, 43.35], [3.6, 2.48, 43.26], [4.07, 4.15, 42.39], [0.73, 4.15, 42.25], [3.33, 4.16, 40.68], [1.47, 4.15, 40.53], [1.0, 2.48, 39.67], [4.04, 2.49, 39.57], [1.44, 2.49, 37.54], [3.6, 2.48, 37.45], [4.07, 4.15, 36.58], [0.73, 4.15, 36.43], [3.33, 4.16, 34.87], [1.47, 4.15, 34.72], [1.0, 2.48, 33.85], [4.04, 2.49, 33.76], [1.44, 2.49, 31.75], [3.61, 2.49, 31.67], [4.07, 4.18, 30.86], [0.72, 4.16, 30.67], [3.31, 4.17, 29.19], [1.46, 4.14, 28.94], [1.02, 2.49, 28.11], [4.13, 2.49, 28.26]], "relaxed_positions_A": [[4.05, 9.41, 6.94], [4.04, 5.54, 6.94], [4.89, 2.49, 7.16], [4.97, 7.48, 7.34], [0.21, 4.3, 7.62], [0.21, 0.69, 7.62], [1.19, 8.85, 7.6], [1.19, 6.1, 7.6], [1.95, 1.11, 8.14], [1.95, 3.88, 8.14], [2.77, 5.63, 8.33], [2.77, 9.32, 8.33], [3.24, 2.49, 8.68], [3.5, 7.48, 8.72], [4.42, 0.7, 9.13], [4.42, 4.29, 9.13], [2.53, 9.38, 10.36], [2.53, 5.58, 10.35], [3.37, 2.49, 10.72], [3.56, 7.48, 10.75], [4.14, 4.32, 11.06], [4.14, 0.66, 11.06], [4.94, 8.84, 11.3], [4.94, 6.11, 11.29], [0.56, 1.13, 11.69], [0.56, 3.86, 11.69], [1.36, 5.65, 11.93], [1.36, 9.3, 11.93], [1.94, 2.49, 12.15], [2.13, 7.48, 12.22], [3.0, 0.62, 12.55], [3.0, 4.36, 12.55], [1.18, 9.35, 13.85], [1.18, 5.61, 13.85], [2.04, 2.49, 14.19], [2.24, 7.48, 14.26], [2.81, 4.32, 14.48], [2.81, 0.67, 14.48], [3.59, 8.84, 14.78], [3.59, 6.12, 14.78], [4.44, 1.13, 15.11], [4.44, 3.85, 15.11], [0.03, 5.65, 15.41], [0.03, 9.3, 15.41], [0.6, 2.49, 15.63], [0.79, 7.48, 15.7], [1.66, 0.62, 16.04], [1.66, 4.36, 16.04], [5.04, 9.35, 17.34], [5.04, 5.61, 17.34], [0.7, 2.49, 17.67], [0.9, 7.48, 17.74], [1.47, 4.32, 17.96], [1.47, 0.67, 17.96], [2.25, 8.84, 18.26], [2.25, 6.12, 18.26], [3.1, 1.13, 18.59], [3.1, 3.85, 18.59], [3.89, 5.65, 18.89], [3.89, 9.3, 18.89], [4.46, 2.49, 19.11], [4.65, 7.48, 19.19], [0.32, 0.62, 19.52], [0.32, 4.36, 19.52], [3.7, 9.35, 20.82], [3.7, 5.61, 20.82], [4.56, 2.49, 21.15], [4.76, 7.48, 21.23], [0.14, 4.32, 21.44], [0.14, 0.66, 21.44], [0.91, 8.84, 21.76], [0.91, 6.11, 21.76], [1.76, 1.13, 22.07], [1.76, 3.85, 22.07], [2.54, 5.65, 22.39], [2.54, 9.3, 22.39], [3.11, 2.49, 22.59], [3.33, 7.48, 22.67], [4.18, 0.61, 22.99], [4.18, 4.37, 22.99], [2.38, 9.34, 24.3], [2.38, 5.61, 24.3], [3.23, 2.49, 24.67], [3.42, 7.48, 24.68], [3.98, 4.33, 24.9], [3.98, 0.66, 24.9], [4.7, 8.81, 25.49], [4.7, 6.14, 25.48], [0.45, 1.07, 25.49], [0.45, 3.91, 25.49], [1.23, 5.68, 25.98], [1.23, 9.27, 25.98], [1.68, 2.49, 26.09], [1.98, 7.48, 26.1], [2.9, 0.6, 26.49], [2.9, 4.39, 26.49], [1.58, 5.81, 48.98], [3.62, 5.81, 49.08], [4.05, 7.47, 48.29], [0.71, 7.47, 48.06], [3.32, 7.47, 46.51], [1.47, 7.47, 46.31], [0.98, 5.81, 45.49], [4.02, 5.81, 45.41], [1.43, 5.81, 43.38], [3.6, 5.81, 43.29], [4.07, 7.47, 42.42], [0.72, 7.48, 42.27], [3.32, 7.48, 40.71], [1.47, 7.47, 40.56], [1.0, 5.81, 39.69], [4.03, 5.82, 39.6], [1.43, 5.81, 37.57], [3.6, 5.81, 37.48], [4.07, 7.47, 36.61], [0.72, 7.48, 36.46], [3.32, 7.48, 34.9], [1.47, 7.47, 34.75], [1.0, 5.81, 33.88], [4.03, 5.82, 33.79], [1.42, 5.84, 31.74], [3.59, 5.85, 31.67], [4.05, 7.47, 30.73], [0.71, 7.47, 30.55], [3.29, 7.48, 28.96], [1.41, 7.47, 28.79], [0.94, 5.75, 27.99], [3.96, 5.73, 27.94], [1.58, 9.13, 48.98], [3.62, 9.13, 49.08], [4.05, 0.83, 48.29], [0.71, 0.83, 48.06], [3.32, 0.83, 46.51], [1.47, 0.83, 46.31], [0.98, 9.13, 45.49], [4.02, 9.13, 45.41], [1.43, 9.14, 43.38], [3.6, 9.13, 43.29], [4.07, 0.83, 42.42], [0.72, 0.83, 42.27], [3.32, 0.84, 40.71], [1.47, 0.83, 40.56], [1.0, 9.13, 39.69], [4.03, 9.14, 39.6], [1.43, 9.14, 37.57], [3.6, 9.13, 37.48], [4.07, 0.83, 36.61], [0.72, 0.83, 36.46], [3.32, 0.84, 34.9], [1.47, 0.83, 34.75], [1.0, 9.13, 33.88], [4.03, 9.14, 33.79], [1.42, 9.1, 31.74], [3.59, 9.1, 31.67], [4.06, 0.81, 30.88], [0.71, 0.82, 30.68], [3.29, 0.82, 29.2], [1.45, 0.85, 28.94], [0.94, 9.2, 27.99], [3.96, 9.22, 27.94], [1.58, 2.49, 48.98], [3.62, 2.49, 49.08], [4.05, 4.15, 48.29], [0.71, 4.15, 48.06], [3.32, 4.15, 46.51], [1.47, 4.15, 46.31], [0.98, 2.49, 45.49], [4.02, 2.49, 45.41], [1.43, 2.49, 43.38], [3.6, 2.49, 43.29], [4.07, 4.15, 42.42], [0.72, 4.16, 42.27], [3.32, 4.16, 40.71], [1.47, 4.15, 40.56], [1.0, 2.49, 39.69], [4.03, 2.49, 39.6], [1.43, 2.49, 37.57], [3.6, 2.49, 37.48], [4.07, 4.15, 36.61], [0.72, 4.16, 36.46], [3.32, 4.16, 34.9], [1.47, 4.15, 34.75], [1.0, 2.49, 33.88], [4.03, 2.49, 33.79], [1.43, 2.49, 31.76], [3.6, 2.49, 31.7], [4.06, 4.17, 30.88], [0.71, 4.16, 30.68], [3.29, 4.16, 29.2], [1.45, 4.13, 28.94], [1.0, 2.49, 28.11], [4.1, 2.49, 28.22]], "largest_force_eV_per_A": 0.063}, "run_times": ["structure search with the learned potential PET-MAD and D3 (192 atoms): 424 s on 16 vCPUs (AMD EPYC).", "r²SCAN+rVV10 potentials and edges of a bulk crystal in our DFT code, 2 runs (8 to 16 atoms): 5 to 15 s each on 16 vCPUs (AMD EPYC, Intel Xeon).", "HSE06 band edges of a bulk crystal in our DFT code, 2 runs (8 to 16 atoms): 9 to 21 s each on 16 vCPUs (AMD EPYC, Intel Xeon).", "r²SCAN+rVV10 relaxation of a slab in our DFT code, 3 runs (96 to 192 atoms): 74 to 386 s each on 16 vCPUs (Intel Xeon).", "r²SCAN+rVV10 single point of a slab in our DFT code, 3 runs (96 to 192 atoms): 46 to 204 s each on 16 vCPUs (Intel Xeon)."]}